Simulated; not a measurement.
{"series": "Competing phases: perovskite CaTiO₃ with n times 1 La for Ca and 1 Ga for Ti, with its cations in a quasi-random order, stress-free", "what_changes": "the share", "about": "These values are gathered from the members' own records, and the series may have further members that aren't given here. A pair of members is compared in the methods that have both. The methods disagree on it if two put it in opposite orders, each by more than any stated margin, and it's otherwise too close to tell if one is within that margin. Signs are counted likewise. A percentage is null where the mean size is within the margin. Agreement between methods doesn't show that they're right.", "quantities": [{"quantity": "its energy over the compounds into which it could split, in meV per formula unit", "methods_and_checks": ["DFT in VASP at 0 K, in small ordered cells, from structures that the learned potential PET-MAD proposed. Each functional has its own relaxations, but for HSE06, which is on the r²SCAN+rVV10 structures. For such cells it has no check against measurements. A doped cell is one arrangement in one shape of cell, either of which can decide the sign of a change."], "members": [{"member": "n = 1 in 8 formula units, Ca₇LaTi₇GaO₂₄", "r²SCAN+rVV10": 16.3, "PBEsol": 8.0, "LDA": 13.3, "HSE06": 6.5}, {"member": "n = 2 in 8 formula units, Ca₆La₂Ti₆Ga₂O₂₄", "note": "As the cell repeats, its added La and Ga atoms form endless rows of sites under 4 Å apart. ", "r²SCAN+rVV10": 31.9, "PBEsol": 17.8, "LDA": 26.3, "HSE06": 17.7}, {"member": "n = 4 in 8 formula units, Ca₄La₄Ti₄Ga₄O₂₄", "note": "As the cell repeats, its added La and Ga atoms form an endless network of sites under 4 Å apart. ", "r²SCAN+rVV10": 40.9, "PBEsol": 23.5, "LDA": 34.2, "HSE06": 21.8}], "agreement": {"margin": 1.5, "all methods": {"on_each_member's_sign": {"agree": 3, "disagree": 0}, "on_each_pair's_order": {"agree": 3, "disagree": 0}}, "PBEsol against r²SCAN+rVV10": {"on_each_member's_sign": {"agree": 3, "disagree": 0}, "on_each_pair's_order": {"agree": 3, "disagree": 0}, "mean_difference": -13.3, "mean_absolute_difference_as_percent_of_the_mean_size": 44.7, "mean_absolute_difference_in_changes_between_members_as_percent_of_their_mean_size": 37.0}, "LDA against r²SCAN+rVV10": {"on_each_member's_sign": {"agree": 3, "disagree": 0}, "on_each_pair's_order": {"agree": 3, "disagree": 0}, "mean_difference": -5.1, "mean_absolute_difference_as_percent_of_the_mean_size": 17.2, "mean_absolute_difference_in_changes_between_members_as_percent_of_their_mean_size": 15.0}, "HSE06 against r²SCAN+rVV10": {"on_each_member's_sign": {"agree": 3, "disagree": 0}, "on_each_pair's_order": {"agree": 3, "disagree": 0}, "mean_difference": -14.4, "mean_absolute_difference_as_percent_of_the_mean_size": 48.4, "mean_absolute_difference_in_changes_between_members_as_percent_of_their_mean_size": 37.8}}}]}